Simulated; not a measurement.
{"formula": "CmAsO4", "space_group": "I4_1/a", "property": "Bader charges", "method": {"name": "r²SCAN, with Bader's analysis of the density", "program": "our DFT code", "known_error": "In our tests on over 100 crystals, our DFT code's and VASP's mean charges of an element differed by 0.01 e in the median, and by about 0.3 e at most, in perchlorates, where our DFT code's match a calculation with all the electrons."}, "notes": ["A Bader charge is not an oxidation state: in a salt it's usually smaller, and in an alloy it also counts how the atoms share the space.", "Our own script averages the atoms' charges, and gives any maximum of the density on a bond between two like atoms of a non-metal or metalloid to those atoms.", "The values leave out spin–orbit coupling.", "The remaining notes are on the crystal's structure and ground state.", "Nearly all the compounds of Cm from which the hull is built are copies of like elements' compounds, so a missing competing phase is likelier than usual.", "The gap in r²SCAN is typically 20 to 30% too narrow, by our tests.", "With spin–orbit coupling a gap in r²SCAN is usually too narrow, so it needn't be nearer the real one than the gap without.", "r²SCAN can choose the wrong magnetic order, or give one to a crystal that really has none."], "structure": {"origin_choice": 2, "cell": {"a": 5.104, "c": 11.563}, "sites": [["Cm", "4a", 0, 0.25, 0.125], ["As", "4b", 0, 0.25, 0.625], ["O", "16f", 0.1377, 0.0036, 0.7026]], "relaxed_in": "r²SCAN", "starting_structure": "a guess, made by putting other elements into another crystal's structure, with its cell estimated from like compounds, by learned potentials and a fit to DFT's volumes"}, "values": {"mean_charges_e": {"Cm": 2.26, "As": 2.86, "O": -1.28}, "mean_basin_volumes_Å3": {"Cm": 16.4, "As": 7.0, "O": 13.0}}, "ground_state": {"method": "r²SCAN", "program": "our DFT code", "energy_above_hull_meV_per_atom": 0, "magnetic_order": "antiferromagnetic"}, "run_times": {"this_property": ["Our DFT code, r²SCAN single point with Bader charges (12 atoms, 256 k-points, spin-polarised): 93 s on 4 vCPUs (Intel Xeon)."]}}